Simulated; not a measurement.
{"property": "how strain changes a point defect's energies", "host": "orthorhombic Si2N2O", "formula": "Si2N2O", "defect": "Sn on a site of Si", "symbol": "Sn_Si", "method": "Plane-wave PAW DFT, in a supercell of 160 sites with one k-point away from Γ, Gaussian smearing of 0.01 eV and no symmetry, at 0 K and without vibrations, dispersion or spin–orbit coupling. Each charge starts from its own lowest site, structure and spin, which a search of many sites, rebonded shapes and random moves had found in r²SCAN and HSE06, without strain. HSE06 relaxed the atoms to 0.005 eV/Å without strain, and to 0.01 at each strain of the series. DD-r²SCAN and r²SCAN each moved the atoms again, without strain. Each method has its own lattice and elastic constants, and its cutoff's middle is 510 eV in HSE06, 570 eV in DD-r²SCAN and 570 eV in r²SCAN. DD-r²SCAN is a dielectric-dependent global hybrid on r²SCAN, whose 31.1% of exact exchange is the inverse of r²SCAN's optical permittivity. Each relaxed cell was searched for lower electronic states. A strained one starts from the unstrained structure and magnetic order, so another form may come lower under strain. Dipoles come from the stress less the perfect supercell's, averaged over the defect's own symmetry. Charged formation energies have Kumagai and Oba's correction, with r²SCAN's static permittivity and its slope in the strain. Their dipoles take the band edge's own slope, in place of the program's estimated offset.", "known_error": "Against measurements, and as a share of their mean size, HSE06 missed the volumes of 12 dopants in Si, Ge, GaAs and diamond by 20% on average, the pressure shifts of 16 levels in Si, Ge, GaAs and InP by 19%, and the traceless dipoles of 6 defects in Si and diamond by 26%, with every clear sign right. Most of those levels' shifts are largely the band's own. No other host was checked, and so no oxide or nitride.", "definitions": "Strain and stress are positive in tension. The conventional cell's a lies along x and its b in the plane of x and y, and tensors are listed as xx, yy, zz, yz, xz and xy. The elastic dipole is minus the formation energy's slope in the strain, with the atoms' chemical potentials fixed. The relaxation volume is that energy's slope in the pressure, where 1 Å³ is 6.24 meV/GPa. It's the crystal's change of volume at a fixed number of sites. An atom's listed neighbours are only its nearest, and may leave out bonds that are over about a tenth longer. A charged defect's values depend on where its electrons go, and have the Fermi level tied to the valence band's top unless they name the conduction band. Where a strain splits either edge, dipoles and slopes take its mean, while the series takes the highest valence state and the lowest conduction one. Under biaxial strain the crystal is a film on the named plane with a free face, and under uniaxial stress a bar along the named direction with free sides, both by linear elasticity. The values hold only for the printed form and its copies under the host's symmetry. Any form on an unlike site or along an unlike bond wasn't strained, though it can lie close in energy and have slopes of the other sign.", "notes": ["At the charge -2: The search had doubts of its own about this state, such as a rearranged host or a poor fit to a point charge."], "host_crystal": {"space_group": "Cmc2_1", "a_b_c_Å": {"HSE06": [8.887, 5.506, 4.857], "DD-r²SCAN": [8.832, 5.474, 4.829], "r²SCAN": [8.885, 5.501, 4.856]}, "volume_per_atom_Å3": {"HSE06": 11.88, "DD-r²SCAN": 11.67, "r²SCAN": 11.87}, "bulk_modulus_GPa": {"HSE06": 143, "DD-r²SCAN": 147, "r²SCAN": 134}, "elastic_constants_in_HSE06_GPa": {"C11": 337, "C12": 91, "C13": 59, "C22": 260, "C23": 39, "C33": 337, "C44": 143, "C55": 64, "C66": 80}, "band_gap_eV": {"HSE06": 6.59, "DD-r²SCAN": 8.2, "r²SCAN": 5.63}, "gap_under_pressure_meV_per_GPa": {"HSE06": 57.8, "DD-r²SCAN": 63.2, "r²SCAN": 66.4}, "dipole_to_add_per_unit_charge_for_the_conduction_band_in_HSE06_eV": [11.1, 5.8, 9.1, 0.0, 0.0, 0.0]}, "states": [{"charge": 0, "net_spin_μB": 0, "structure_in_HSE06": {"point_group_within_0.1_Å": "1", "in_words": "One Sn has 1 O at 1.91 Å and 3 N at 1.96 to 1.98 Å, and lies on a site of Si, which in the perfect crystal has 4 neighbours at a mean 1.70 Å. The host's other largest moves are O by 0.46 Å.", "nearest_atoms_Å": ["Sn 0.00 0.00 0.00", "O 1.78 0.55 -0.42", "N -0.46 -0.22 1.90", "N -1.21 1.30 -0.85", "N -0.42 -1.75 -0.83"]}, "Bader_charges_and_volumes_in_HSE06": "Sn +2.33 e and 12.4 Å³; the perfect host's N -2.39 e and 17.4 Å³; the perfect host's O -1.69 e and 17.7 Å³; the perfect host's Si +3.24 e and 3.0 Å³", "elastic_dipole_eV": {"HSE06": [12.1, 8.3, 10.8, -1.5, -1.2, 0.1], "DD-r²SCAN": [12.3, 8.2, 11.0, -1.6, -1.2, 0.1], "r²SCAN": [11.4, 7.4, 10.4, -1.5, -1.3, 0.2]}, "relaxation_volume_Å3": {"HSE06": 11.3, "DD-r²SCAN": 11.1, "r²SCAN": 11.3}, "slopes_of_the_formation_energy": {"meV_per_%_of_biaxial_strain": {"(0 0 1)": {"HSE06": -173, "DD-r²SCAN": -176, "r²SCAN": -162}}, "meV_per_%_of_strain_under_uniaxial_stress": {"[1 0 0]": {"HSE06": -79, "DD-r²SCAN": -82, "r²SCAN": -78}}}}, {"charge": -2, "net_spin_μB": 0, "structure_in_HSE06": {"point_group_within_0.1_Å": "1", "in_words": "One Sn has 3 N at 2.06 to 2.13 Å, 1 O at 2.29 Å and 1 Si at 2.54 Å, and lies 0.57 Å from a site of Si, which in the perfect crystal has 4 neighbours at a mean 1.70 Å. One O lies between the sites, with 2 Si at 1.75 to 1.80 Å. A site of O, which in the perfect crystal has 2 neighbours at a mean 1.62 Å, is empty, with 1 Sn at 1.09 Å and 1 Si at 1.52 Å from its middle.", "nearest_atoms_Å": ["O 0.67 -0.23 -1.02", "Sn -0.86 0.07 0.66", "Si 1.67 -0.15 0.42", "Si 1.57 -1.60 -1.76", "N -2.35 1.19 -0.22", "N -1.85 -0.32 2.46", "N -1.65 -1.72 -0.19"]}, "Bader_charges_and_volumes_in_HSE06": "Sn +1.45 e and 19.5 Å³; O -1.65 e and 13.5 Å³", "elastic_dipole_eV": {"HSE06": [17.3, 11.3, 18.7, -4.8, -2.2, 0.1], "DD-r²SCAN": [18.7, 12.0, 19.5, -5.0, -2.2, 0.2], "r²SCAN": [19.0, 12.6, 19.6, -5.0, -2.2, -0.2]}, "relaxation_volume_Å3": {"HSE06": 17.1, "DD-r²SCAN": 17.6, "r²SCAN": 19.8}, "relaxation_volume_with_the_Fermi_level_at_the_conduction_band_Å3": {"HSE06": -1.4, "DD-r²SCAN": -2.6, "r²SCAN": -1.5}, "slopes_of_the_formation_energy": {"meV_per_%_of_biaxial_strain": {"(0 0 1)": {"HSE06": -232, "DD-r²SCAN": -254, "r²SCAN": -269}}, "meV_per_%_of_strain_under_uniaxial_stress": {"[1 0 0]": {"HSE06": -110, "DD-r²SCAN": -122, "r²SCAN": -128}}}}], "levels": [{"transition": "(0/-2)", "above_the_valence_band_eV": {"HSE06": 4.76, "DD-r²SCAN": 5.78, "r²SCAN": 4.07}, "growth_of_its_distance_from_the_valence_band_meV_per_GPa": {"HSE06": 18, "DD-r²SCAN": 20, "r²SCAN": 27}, "growth_of_its_distance_from_the_conduction_band_meV_per_GPa": {"HSE06": 40, "DD-r²SCAN": 43, "r²SCAN": 40}}], "agreement_of_the_methods": "Each of the defect's volumes and slopes has 3 methods. Of the 9 that aren't close to zero, they agree on every sign, and their range is a median 14% of the largest size. They agree on the order of the charges' volumes.", "series_in_HSE06": {"hydrostatic_pressure": {"volume_change_%": [-1.5, 0.0, 1.5], "pressure_GPa": [2.08, 0.0, -2.21], "band_gap_eV": [6.716, 6.587, 6.467], "charge_0": {"change_in_formation_energy_meV": [143, 0, -162], "mean_distance_from_Sn_to_its_1_nearest_O_Å": [1.906, 1.908, 1.909]}, "charge_-2": {"change_in_formation_energy_meV": [242, 0, -222], "mean_distance_from_Sn_to_its_3_nearest_N_Å": [2.086, 2.094, 2.104]}, "(0/-2)_above_the_valence_band_eV": [4.81, 4.76, 4.73]}, "biaxial_strain_on_(0 0 1)": {"strain_%": [-2.0, -1.0, 0.0, 1.0, 2.0], "stress_GPa": [-6.86, -3.59, 0.0, 3.87, 7.85], "volume_change_per_unit_strain": 1.71, "band_gap_eV": [6.892, 6.735, 6.587, 6.447, 6.306], "rise_of_the_valence_top_beyond_its_mean_slope_meV": [-27, -7, 0, -6, -22], "charge_0": {"change_in_formation_energy_meV": [272, 154, 0, -194, -423], "mean_distance_from_Sn_to_its_1_nearest_O_Å": [1.904, 1.906, 1.908, 1.91, 1.914]}, "charge_-2": {"change_in_formation_energy_meV": [542, 252, 0, -224, -448], "mean_distance_from_Sn_to_its_3_nearest_N_Å": [2.071, 2.081, 2.094, 2.112, 2.14]}, "(0/-2)_above_the_valence_band_eV": [4.895, 4.81, 4.76, 4.745, 4.748]}, "uniaxial_stress_along_[1 0 0]": {"strain_%": [-1.0, 0.0, 1.0], "stress_GPa": [-2.97, 0.0, 3.0], "volume_change_per_unit_strain": 0.53, "band_gap_eV": [6.659, 6.587, 6.501], "charge_0": {"change_in_formation_energy_meV": [74, 0, -84], "mean_distance_from_Sn_to_its_1_nearest_O_Å": [1.906, 1.908, 1.91]}, "charge_-2": {"change_in_formation_energy_meV": [106, 0, -116], "mean_distance_from_Sn_to_its_3_nearest_N_Å": [2.086, 2.094, 2.103]}, "(0/-2)_above_the_valence_band_eV": [4.776, 4.76, 4.744]}}, "run_times": ["HSE06 relaxation and search for lower states of the perfect supercell, in the DFT code (160 atoms): 24 s on one H200.", "HSE06 relaxation and search for lower states, in the DFT code, 2 runs (160 atoms): 25 to 27 s each on one H100.", "HSE06 relaxations and searches for lower states under strain of the perfect supercell, in the DFT code, 3 runs (160 atoms): 44 to 80 s each on one H200.", "HSE06 relaxations and searches for lower states under strain, in the DFT code, 2 runs (160 atoms): 157 to 163 s each on one H100.", "DD-r²SCAN relaxation and search for lower states of the perfect supercell, in the DFT code (160 atoms): 47 s on one H200.", "DD-r²SCAN relaxation and search for lower states, in the DFT code, 2 runs (160 atoms): 37 to 59 s each on one H100.", "r²SCAN relaxation and search for lower states of the perfect supercell, in the DFT code (160 atoms): 101 s on 8 vCPUs (AMD EPYC).", "r²SCAN relaxation and search for lower states, in the DFT code, 2 runs (160 atoms): 171 to 300 s each on 8 vCPUs (AMD EPYC, Intel Xeon)."]}